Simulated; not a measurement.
{"material": "I4/mcm CuAl₂(110) on P4₂/nmc ZrO₂(001)", "family": "metals on semiconductors and insulators", "design": {"substrate": "ZrO2 P4_2/nmc", "film": "CuAl2", "fit": 1}, "method": "One abrupt interface between two stoichiometric slabs in vacuum, at 0 K, with the film strained to the substrate. Indices are on the axes of each space group's standard setting. Each crystal was relaxed beforehand in r²SCAN+rVV10 in VASP. The learned potential PET-MAD ranked its faces and endings, and with D3 chose the arrangement, and but for magnetic metals and some other magnets set the film's thinning and inner displacements and each slab's far face, which DFT holds as they are. r²SCAN+rVV10 in our DFT code (PAW, 480 eV, dipole correction) relaxed up to 6 Å on each side of the interface, and the same atoms of each slab alone, for up to three pairs of endings. The values are those of the pair with the highest work of separation less the cost of its two cuts, which is the potential's less what the bare slabs gain in DFT. Band edges are those of the unstrained bulk crystals in HSE06, plus any spin–orbit shift from r²SCAN in VASP, lined up by the atoms' potentials in each slab's middle, and followed to the interface along any field there.", "check_against_measurements": {"summary": "The barriers were compared with published measurements on 249 pairs, whatever face was measured and with a pair's two barriers related by its measured gap, and were 0.45 eV off for electrons and 0.53 for holes (root mean square), with the largest misses on wide gaps. Their differences between two substrates under one metal beat predicting none, though for electrons only narrowly without the gaps of over 5 eV, but those between two metals on one substrate didn't: they were 0.44 eV off against 0.38, though 70% of those measured at 0.2 eV or more had the right sign. The works were compared with those of 62 pairs, mostly from liquid drops on ceramics or glass and then raised by 28% (the median by which the solid metals' calculated surface energies exceed their liquids' measured surface tensions), and were 0.76 J/m² too high on average, most of all on nitrides, SiC and diamond, and their differences were worse than predicting none (1.04 against 0.54 J/m²). The dipole is unchecked. Where two metals' barriers were calculated to differ by 0.65 eV or more, the measured difference was typically a third of that, so a ranking of metals is the calculation's, and may not hold in real contacts. The 25 electron barriers that were calculated at 0.6 eV or less, with 1.5 eV or more for holes, were 0.5 eV too low on average. About a fifth of the library was added after this comparison: most of its magnets, ordered alloys and semimetals, every crystal of over 24 atoms, and those with Pr, Nd or a noble gas. Eleven electron barriers with those metals, seven of them Cr's, were then 0.77 eV off, or 0.43 without Cr on BN, which was 2.2 eV too low. Three more were stopped unfinished.", "properties": {"electron barrier": {"bar": "missed, with an error in a change of substrate of 0.63 eV, against a bar of 0.40 and 1.31 for predicting no change", "least_change_taken_as_resolved": "0.65 eV"}, "hole barrier": {"bar": "missed, with an error in a change of substrate of 0.80 eV, against a bar of 0.40 and 1.71 for predicting no change", "least_change_taken_as_resolved": "0.8 eV"}}, "failed": {"a barrier's change between two metals on one substrate": "an error of 0.44 eV, against a bar of 0.40 and 0.38 for predicting no change", "work of separation": "an error in a change of 1.04 J/m², against a bar of 0.45 and 0.54 for predicting no change"}}, "known_limit": "Against measurements of liquid metals on crystals with a gap, this method's works of separation did worse than predicting no change. They are those of ideal, clean faces, and can be many times the measured ones, above all on diamond, SiC and nitrides.", "warnings": ["Nothing tests how far the two crystals would react in time, or whether this interface could be grown. Other faces, endings or oxygen contents can give very different values."], "caution": "Some of these results are doubtful; see the notes after them.", "substrate": {"formula": "ZrO2", "space_group": "P4_2/nmc", "lattice_lengths_A": [3.596, 3.596, 5.201], "face": "(001)", "cells_in_the_ending": 1, "outer_planes_before_relaxing": "O, Zr at 1.0 Å, O at 2.1 Å, O at 2.6 Å", "on_the_relaxed_bare_face": "each element's outermost atom lies at a depth of 0.0 Å for O and 0.9 Å for Zr", "hse06_gap_eV": 5.69, "r2scan_rvv10_gap_without_spin_orbit_coupling_eV": 4.58, "spin_orbit_coupling_included": true, "bare_ionisation_energy_eV": 8.89, "bare_electron_affinity_eV": 3.2}, "film": {"formula": "CuAl2", "space_group": "I4/mcm", "lattice_lengths_A": [5.99, 5.99, 4.791], "face": "(110)", "cells_in_the_ending": 1, "outer_planes_before_relaxing": "Al₂, Al at 1.3 Å, Cu₂ at 2.1 Å, Al at 2.9 Å", "on_the_relaxed_bare_face": "each element's outermost atom lies at a depth of 0.0 Å for Al and 2.1 Å for Cu", "note": "The lattice lengths are the unstrained crystal's, and the bare levels the strained film's.", "bare_work_function_eV": 4.59}, "fit": "3 cells of CuAl₂(110) on 5 of ZrO₂(001), with [1-11] along [110], in 64.7 Å² and 159 atoms; the film is strained by +4.8% and +1.4% in the plane and −2.4% along its normal", "values": {"electron_barrier_eV": 0.67, "hole_barrier_eV": 5.02, "work_of_separation_J_per_m2": 1.44, "shortest_distance_across_A": 1.79, "interface_dipole_eV": 0.72}, "standard_errors": {}, "definitions": {"electron_barrier_eV": "The substrate's conduction edge less the Fermi level.", "hole_barrier_eV": "The Fermi level less the substrate's valence edge.", "work_of_separation_J_per_m2": "The energy to part the interface into two relaxed slabs, with the film still strained.", "shortest_distance_across_A": "The shortest distance between an atom of the substrate and one of the film.", "interface_dipole_eV": "How far joining raises the film's levels against the substrate's, from where a common vacuum level puts them."}, "search": ["the learned potential PET-MAD, with D3's dispersion, relaxed 32 placings of 2 pairs of endings, and has a work of separation of 1.65 J/m² for this one", "ZrO₂ ends, before relaxing and in one cell of its face, in O, Zr at 1.0 Å, O at 2.1 Å, O at 2.6 Å", "CuAl₂ ends, before relaxing and in one cell of its face, in Al₂, Al at 1.3 Å, Cu₂ at 2.1 Å, Al at 2.9 Å"], "other_endings": ["in the same DFT with CuAl₂ ending in Al, Cu₂ at 0.8 Å, Al at 1.5 Å, Al₂ at 2.9 Å, which ranks 0.51 J/m² behind: electron barrier 0.79 eV, hole barrier 4.91 eV, dipole +0.53 eV and work of separation 0.94 J/m², with a bare work function of 4.52 eV for CuAl₂ and Al–O nearest across (its joined cell's furthest atom, of O, moved 0.75 Å)"], "bonding": "shortest distance across 1.79 Å (Al–O, the film's atom first); contacts within 1.17 times their covalent radii and 0.7 Å of both atoms' shortest: Al–O 10.8 per nm² at 1.79–1.97 Å, Al–Zr 3.1 per nm² at 2.97–3.08 Å", "structure": {"cell_A": [[3.596, 3.596, 0.0], [-10.788, 7.192, 0.0], [0.0, 0.0, 43.2]], "symbols": "O Zr O O Zr O O Zr O O Zr O O Zr O O Zr O O Zr O O Zr O O Zr O O Zr O O Zr O O Zr O O Zr O O Zr O O Zr O O Zr O O Zr O O Zr O O Zr O O Zr O O Zr O O Zr O O Zr O O Zr O O Zr O O Zr O O Zr O O Zr O O Zr O O Zr O O Zr O O Zr O O Zr O O Zr O O Zr O Al Cu Cu Al Al Al Al Cu Cu Al Al Al Al Cu Cu Al Al Al Al Cu Cu Al Al Al Al Cu Cu Al Al Al Al Cu Cu Al Al Al Al Cu Cu Al Al Al Al Cu Cu Al Al Al Al Cu Cu Al Al Al", "substrate_atoms": 105, "positions_from_the_learned_potential_A": [[-5.41, 7.2, 6.71], [-5.41, 9.0, 7.66], [-7.21, 9.0, 8.59], [-5.41, 7.2, 9.33], [-7.21, 7.19, 10.3], [-7.2, 8.99, 11.3], [-5.4, 7.19, 11.91], [-5.39, 8.99, 12.92], [-7.19, 8.99, 13.96], [-5.39, 7.19, 14.47], [-7.19, 7.19, 15.52], [-7.19, 8.99, 16.56], [-5.39, 7.19, 17.08], [-5.39, 8.99, 18.12], [-7.18, 9.13, 19.14], [-5.45, 7.19, 19.78], [-7.22, 7.05, 20.77], [-7.34, 8.95, 21.66], [-5.96, 7.1, 22.7], [-5.61, 8.97, 23.3], [-7.48, 9.3, 24.24], [-1.82, 3.6, 6.71], [-1.81, 5.4, 7.66], [-3.61, 5.4, 8.59], [-1.81, 3.6, 9.33], [-3.61, 3.6, 10.3], [-3.6, 5.4, 11.3], [-1.8, 3.6, 11.91], [-1.8, 5.39, 12.92], [-3.6, 5.39, 13.96], [-1.8, 3.6, 14.47], [-3.6, 3.6, 15.52], [-3.6, 5.39, 16.56], [-1.8, 3.6, 17.08], [-1.8, 5.39, 18.12], [-3.59, 5.38, 19.17], [-1.74, 3.64, 19.74], [-3.57, 3.67, 20.68], [-4.24, 5.33, 21.61], [-1.72, 3.93, 22.38], [-1.76, 5.39, 23.89], [-3.77, 5.27, 24.14], [-1.82, 7.2, 6.71], [-5.41, 5.4, 7.66], [-7.21, 5.4, 8.59], [-1.81, 7.2, 9.33], [-3.61, 7.19, 10.3], [-7.2, 5.4, 11.3], [-1.8, 7.19, 11.91], [-5.39, 5.39, 12.92], [-7.19, 5.39, 13.96], [-1.8, 7.19, 14.47], [-3.6, 7.19, 15.52], [-7.19, 5.39, 16.56], [-1.8, 7.19, 17.08], [-5.39, 5.39, 18.12], [-7.17, 5.33, 19.21], [-1.8, 7.11, 19.73], [-3.58, 7.08, 20.71], [-7.49, 5.23, 21.8], [-2.2, 6.88, 22.48], [-5.65, 5.16, 23.27], [-3.9, 8.57, 24.36], [-9.01, 7.2, 6.71], [1.78, 1.8, 7.66], [-0.02, 1.81, 8.59], [-9.01, 7.2, 9.33], [3.58, 3.6, 10.3], [-0.01, 1.8, 11.3], [-8.99, 7.19, 11.91], [1.8, 1.8, 12.92], [0.0, 1.8, 13.96], [-8.99, 7.19, 14.47], [0.0, 0.0, 15.52], [0.0, 1.8, 16.56], [-8.99, 7.19, 17.08], [1.8, 1.8, 18.12], [-0.04, 1.57, 19.11], [-8.93, 7.21, 19.7], [3.57, 3.6, 20.6], [-0.06, 1.95, 21.68], [-9.21, 7.15, 22.28], [1.73, 1.84, 23.0], [0.19, 2.14, 24.3], [1.78, 3.6, 6.71], [-1.81, 1.8, 7.66], [-0.02, 5.4, 8.59], [1.78, 3.6, 9.33], [-0.02, 3.6, 10.3], [-0.01, 5.4, 11.3], [1.8, 3.6, 11.91], [-1.8, 1.8, 12.92], [-0.0, 5.39, 13.96], [1.8, 3.6, 14.47], [0.0, 3.6, 15.52], [-0.0, 5.39, 16.56], [1.8, 3.6, 17.08], [-1.8, 1.8, 18.12], [0.02, 5.46, 19.27], [1.67, 3.51, 19.72], [0.01, 3.89, 20.83], [0.14, 5.64, 21.96], [1.81, 3.74, 22.31], [-1.66, 2.06, 23.19], [0.54, 4.96, 24.72], [-8.57, 7.64, 36.49], [1.62, 2.84, 36.11], [-6.77, 9.44, 36.14], [-0.18, 1.04, 35.48], [-8.15, 8.97, 34.06], [-9.0, 6.3, 34.06], [-0.18, 1.05, 32.72], [-6.77, 9.44, 32.02], [1.62, 2.84, 32.04], [-8.57, 7.64, 31.33], [0.25, 2.42, 29.94], [2.96, 3.33, 29.98], [-8.43, 7.75, 28.71], [1.58, 2.86, 27.65], [-6.64, 9.52, 28.01], [-0.21, 1.03, 27.57], [-7.72, 9.0, 25.97], [-8.75, 6.64, 26.12], [-3.78, 6.44, 36.49], [-4.38, 8.84, 36.11], [-5.58, 4.64, 36.14], [-6.18, 7.04, 35.48], [-3.36, 7.77, 34.06], [-4.21, 5.1, 34.06], [-6.17, 7.04, 32.72], [-5.57, 4.64, 32.02], [-4.37, 8.84, 32.04], [-3.78, 6.44, 31.33], [-5.72, 8.36, 29.99], [-6.56, 5.76, 30.03], [-3.72, 6.45, 28.66], [-7.88, 5.29, 27.95], [-5.56, 4.68, 28.02], [-6.05, 7.07, 27.14], [-3.28, 7.84, 25.92], [-4.19, 5.22, 25.93], [1.02, 5.24, 36.49], [-3.18, 4.04, 36.11], [-0.78, 3.44, 36.14], [-1.38, 5.84, 35.48], [-2.16, 2.98, 34.06], [0.59, 3.9, 34.06], [-1.38, 5.84, 32.72], [-0.78, 3.44, 32.02], [-3.18, 4.04, 32.04], [1.02, 5.24, 31.33], [-4.58, 3.51, 30.0], [-1.82, 4.48, 29.94], [0.84, 5.19, 28.61], [-3.26, 4.0, 27.88], [-0.88, 3.4, 27.83], [-1.54, 5.86, 27.03], [-2.56, 2.86, 25.86], [0.11, 3.39, 25.61]], "relaxed_positions_A": [[-5.41, 7.2, 6.71], [-5.41, 9.0, 7.66], [-7.21, 9.0, 8.59], [-5.41, 7.2, 9.33], [-7.21, 7.19, 10.3], [-7.2, 8.99, 11.3], [-5.4, 7.19, 11.91], [-5.39, 8.99, 12.92], [-7.19, 8.99, 13.96], [-5.39, 7.19, 14.47], [-7.19, 7.19, 15.52], [-7.19, 8.99, 16.56], [-5.39, 7.19, 17.08], [-5.39, 8.99, 18.12], [-7.18, 9.16, 19.1], [-5.46, 7.2, 19.77], [-7.22, 7.11, 20.79], [-7.34, 9.01, 21.62], [-5.99, 7.16, 22.7], [-5.66, 9.03, 23.35], [-7.57, 9.3, 24.26], [-1.82, 3.6, 6.71], [-1.81, 5.4, 7.66], [-3.61, 5.4, 8.59], [-1.81, 3.6, 9.33], [-3.61, 3.6, 10.3], [-3.6, 5.4, 11.3], [-1.8, 3.6, 11.91], [-1.8, 5.39, 12.92], [-3.6, 5.39, 13.96], [-1.8, 3.6, 14.47], [-3.6, 3.6, 15.52], [-3.6, 5.39, 16.56], [-1.8, 3.6, 17.08], [-1.8, 5.39, 18.12], [-3.58, 5.46, 19.16], [-1.73, 3.72, 19.69], [-3.55, 3.74, 20.69], [-4.17, 5.37, 21.71], [-1.64, 4.06, 22.35], [-2.08, 5.44, 23.96], [-4.05, 5.86, 24.7], [-1.82, 7.2, 6.71], [-5.41, 5.4, 7.66], [-7.21, 5.4, 8.59], [-1.81, 7.2, 9.33], [-3.61, 7.19, 10.3], [-7.2, 5.4, 11.3], [-1.8, 7.19, 11.91], [-5.39, 5.39, 12.92], [-7.19, 5.39, 13.96], [-1.8, 7.19, 14.47], [-3.6, 7.19, 15.52], [-7.19, 5.39, 16.56], [-1.8, 7.19, 17.08], [-5.39, 5.39, 18.12], [-7.19, 5.34, 19.16], [-1.78, 7.23, 19.7], [-3.56, 7.14, 20.72], [-7.46, 5.28, 21.76], [-2.22, 6.92, 22.38], [-5.69, 5.18, 23.26], [-3.88, 8.56, 24.32], [-9.01, 7.2, 6.71], [1.78, 1.8, 7.66], [-0.02, 1.81, 8.59], [-9.01, 7.2, 9.33], [3.58, 3.6, 10.3], [-0.01, 1.8, 11.3], [-8.99, 7.19, 11.91], [1.8, 1.8, 12.92], [0.0, 1.8, 13.96], [-8.99, 7.19, 14.47], [0.0, 0.0, 15.52], [0.0, 1.8, 16.56], [-8.99, 7.19, 17.08], [1.8, 1.8, 18.12], [-0.03, 1.63, 19.07], [-8.93, 7.25, 19.69], [3.55, 3.67, 20.6], [-0.03, 2.03, 21.62], [-9.2, 7.2, 22.28], [1.74, 1.93, 22.95], [0.26, 2.26, 24.27], [1.78, 3.6, 6.71], [-1.81, 1.8, 7.66], [-0.02, 5.4, 8.59], [1.78, 3.6, 9.33], [-0.02, 3.6, 10.3], [-0.01, 5.4, 11.3], [1.8, 3.6, 11.91], [-1.8, 1.8, 12.92], [0.0, 5.39, 13.96], [1.8, 3.6, 14.47], [0.0, 3.6, 15.52], [0.0, 5.39, 16.56], [1.8, 3.6, 17.08], [-1.8, 1.8, 18.12], [0.01, 5.53, 19.21], [1.68, 3.6, 19.65], [0.02, 3.98, 20.83], [0.28, 5.72, 21.86], [1.88, 3.82, 22.21], [-1.59, 2.16, 23.16], [1.15, 4.85, 24.86], [-8.61, 7.33, 36.47], [1.58, 2.54, 36.09], [-6.81, 9.13, 36.12], [-0.22, 0.74, 35.45], [-8.19, 8.66, 34.03], [-9.04, 5.99, 34.03], [-0.22, 0.74, 32.69], [-6.81, 9.13, 32.0], [1.58, 2.54, 32.01], [-8.61, 7.33, 31.3], [0.21, 2.17, 29.92], [2.95, 3.08, 30.0], [-8.51, 7.44, 28.72], [1.62, 2.6, 27.69], [-6.72, 9.24, 28.06], [-0.17, 0.77, 27.52], [-7.68, 8.68, 25.93], [-8.83, 6.39, 26.13], [-3.82, 6.14, 36.47], [-4.42, 8.53, 36.09], [-5.61, 4.34, 36.12], [-6.22, 6.73, 35.45], [-3.39, 7.47, 34.03], [-4.24, 4.79, 34.03], [-6.21, 6.74, 32.69], [-5.61, 4.34, 32.0], [-4.41, 8.53, 32.01], [-3.82, 6.13, 31.3], [-5.77, 7.99, 29.98], [-6.62, 5.34, 29.93], [-3.78, 6.08, 28.61], [-8.0, 4.85, 27.86], [-5.66, 4.31, 27.77], [-6.25, 6.75, 27.31], [-3.62, 7.43, 25.72], [-4.48, 4.16, 25.6], [0.98, 4.94, 36.47], [-3.22, 3.74, 36.09], [-0.82, 3.14, 36.12], [-1.42, 5.53, 35.45], [-2.2, 2.67, 34.03], [0.55, 3.6, 34.03], [-1.42, 5.54, 32.69], [-0.82, 3.14, 32.0], [-3.22, 3.74, 32.01], [0.98, 4.94, 31.3], [-4.64, 3.24, 29.92], [-1.86, 4.17, 29.9], [0.86, 4.94, 28.56], [-3.3, 3.73, 27.81], [-0.85, 3.12, 27.78], [-1.5, 5.46, 26.99], [-2.32, 2.85, 25.79], [0.3, 3.47, 25.63]], "largest_force_eV_per_A": 0.102}, "notes_on_the_results": {"warnings": ["The joined cell has rearranged, moving an atom of O in ZrO₂ by 1.4 Å, and another search could end elsewhere.", "The crystals have begun to react or mix, and the values include that. These atoms have lost at least half of their shortest bonds to their own crystal, and are bonded to the other: 1 O of ZrO₂ (from Zr to Al)."]}, "run_times": ["structure search with the learned potential PET-MAD and D3 (159 atoms): 301 s on 16 vCPUs (AMD EPYC).", "r²SCAN+rVV10 potentials and edges of a bulk crystal in our DFT code (6 atoms): 4 s on 16 vCPUs (AMD EPYC).", "HSE06 band edges of a bulk crystal in our DFT code (6 atoms): 6 s on 16 vCPUs (AMD EPYC).", "r²SCAN+rVV10 relaxation of a slab in our DFT code, 5 runs (54 to 159 atoms): 50 to 1,247 s each on 16 vCPUs (AMD EPYC).", "r²SCAN+rVV10 single point of a slab in our DFT code, 2 runs (159 atoms): 269 to 510 s each on 60 vCPUs (AMD EPYC, Intel Xeon).", "r²SCAN+rVV10 single point of a slab in our DFT code, 3 runs (54 to 105 atoms): 50 to 174 s each on 16 vCPUs (AMD EPYC)."]}